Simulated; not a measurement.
{"material": "Fm-3m ZrN(100) on Fm-3m LaP(100)", "family": "metals on semiconductors and insulators", "design": {"substrate": "LaP", "film": "ZrN", "fit": 1}, "method": "One abrupt interface between two stoichiometric slabs in vacuum, at 0 K, with the film strained to the substrate. Indices are on the axes of each space group's standard setting. Each crystal was relaxed beforehand in r²SCAN+rVV10 in VASP. The learned potential PET-MAD ranked its faces and endings, and with D3 chose the arrangement, and but for magnetic metals and some other magnets set the film's thinning and inner displacements and each slab's far face, which DFT holds as they are. r²SCAN+rVV10 in our DFT code (PAW, 480 eV, dipole correction) relaxed up to 6 Å on each side of the interface, and the same atoms of each slab alone, for up to three pairs of endings. The values are those of the pair with the highest work of separation less the cost of its two cuts, which is the potential's less what the bare slabs gain in DFT. Band edges are those of the unstrained bulk crystals in HSE06, plus any spin–orbit shift from r²SCAN in VASP, lined up by the atoms' potentials in each slab's middle, and followed to the interface along any field there.", "check_against_measurements": {"summary": "The barriers were compared with published measurements on 249 pairs, whatever face was measured and with a pair's two barriers related by its measured gap, and were 0.45 eV off for electrons and 0.53 for holes (root mean square), with the largest misses on wide gaps. Their differences between two substrates under one metal beat predicting none, though for electrons only narrowly without the gaps of over 5 eV, but those between two metals on one substrate didn't: they were 0.44 eV off against 0.38, though 70% of those measured at 0.2 eV or more had the right sign. The works were compared with those of 62 pairs, mostly from liquid drops on ceramics or glass and then raised by 28% (the median by which the solid metals' calculated surface energies exceed their liquids' measured surface tensions), and were 0.76 J/m² too high on average, most of all on nitrides, SiC and diamond, and their differences were worse than predicting none (1.04 against 0.54 J/m²). The dipole is unchecked. Where two metals' barriers were calculated to differ by 0.65 eV or more, the measured difference was typically a third of that, so a ranking of metals is the calculation's, and may not hold in real contacts. The 25 electron barriers that were calculated at 0.6 eV or less, with 1.5 eV or more for holes, were 0.5 eV too low on average. About a fifth of the library was added after this comparison: most of its magnets, ordered alloys and semimetals, every crystal of over 24 atoms, and those with Pr, Nd or a noble gas. Eleven electron barriers with those metals, seven of them Cr's, were then 0.77 eV off, or 0.43 without Cr on BN, which was 2.2 eV too low. Three more were stopped unfinished.", "properties": {"electron barrier": {"bar": "missed, with an error in a change of substrate of 0.63 eV, against a bar of 0.40 and 1.31 for predicting no change", "least_change_taken_as_resolved": "0.65 eV"}, "hole barrier": {"bar": "missed, with an error in a change of substrate of 0.80 eV, against a bar of 0.40 and 1.71 for predicting no change", "least_change_taken_as_resolved": "0.8 eV"}}, "failed": {"a barrier's change between two metals on one substrate": "an error of 0.44 eV, against a bar of 0.40 and 0.38 for predicting no change", "work of separation": "an error in a change of 1.04 J/m², against a bar of 0.45 and 0.54 for predicting no change"}}, "known_limit": "Against measurements of liquid metals on crystals with a gap, this method's works of separation did worse than predicting no change. They are those of ideal, clean faces, and can be many times the measured ones, above all on diamond, SiC and nitrides. Our DFT code often warns that a k-mesh, which is shifted off Γ, lacks the crystal's symmetry. For 107 bulk crystals with that warning, the HSE06 gaps were within 0.1 eV of VASP's. Its effect on the slabs is untested.", "warnings": ["Nothing tests how far the two crystals would react in time, or whether this interface could be grown. Other faces, endings or oxygen contents can give very different values."], "caution": "Some of these results are doubtful; see the notes after them.", "substrate": {"formula": "LaP", "space_group": "Fm-3m", "lattice_lengths_A": [6.05, 6.05, 6.05], "face": "(100)", "cells_in_the_ending": 1, "outer_planes_before_relaxing": "LaP, LaP at 3.0 Å", "on_the_relaxed_bare_face": "each element's outermost atom lies at a depth of 0.0 Å for P and 0.0 Å for La", "hse06_gap_eV": 0.07, "r2scan_rvv10_gap_without_spin_orbit_coupling_eV": 0.05, "spin_orbit_coupling_included": true, "bare_ionisation_energy_eV": 3.97, "bare_electron_affinity_eV": 3.9}, "film": {"formula": "ZrN", "space_group": "Fm-3m", "lattice_lengths_A": [4.58, 4.58, 4.58], "face": "(100)", "cells_in_the_ending": 1, "outer_planes_before_relaxing": "ZrN, ZrN at 2.3 Å", "on_the_relaxed_bare_face": "each element's outermost atom lies at a depth of 0.0 Å for N and 0.2 Å for Zr", "note": "The lattice lengths are the unstrained crystal's, and the bare levels the strained film's.", "bare_work_function_eV": 2.14}, "fit": "9 cells of ZrN(100) on 5 of LaP(100), with [01-1] along [01-3], in 91.5 Å² and 188 atoms; the film is strained by −1.6% and −1.6% in the plane and +0.7% along its normal", "values": {"electron_barrier_eV": -0.47, "hole_barrier_eV": 0.54, "work_of_separation_J_per_m2": 1.22, "shortest_distance_across_A": 2.72, "interface_dipole_eV": -1.3}, "standard_errors": {"electron_barrier_eV": 0.47, "hole_barrier_eV": 0.47, "interface_dipole_eV": 0.47}, "definitions": {"electron_barrier_eV": "The substrate's conduction edge less the Fermi level.", "hole_barrier_eV": "The Fermi level less the substrate's valence edge.", "work_of_separation_J_per_m2": "The energy to part the interface into two relaxed slabs, with the film still strained.", "shortest_distance_across_A": "The shortest distance between an atom of the substrate and one of the film.", "interface_dipole_eV": "How far joining raises the film's levels against the substrate's, from where a common vacuum level puts them.", "standard_errors": "Rough allowances for tied endings, a field in a slab, charge in r²SCAN's bands or a semimetal's gap on the k-mesh. They aren't statistical, and leave out the method's own error."}, "search": ["the learned potential PET-MAD, with D3's dispersion, relaxed 32 placings, and has a work of separation of 1.11 J/m² for this one", "LaP ends, before relaxing and in one cell of its face, in LaP, LaP at 3.0 Å", "ZrN ends, before relaxing and in one cell of its face, in ZrN, ZrN at 2.3 Å"], "other_endings": [], "bonding": "shortest distance across 2.72 Å (Zr–P, the film's atom first); contacts within 1.17 times their covalent radii and 0.7 Å of both atoms' shortest: Zr–P 7.7 per nm² at 2.72–3.25 Å, N–La 2.2 per nm² at 2.84–3.13 Å, Zr–La 6.6 per nm² at 3.37–3.71 Å", "structure": {"cell_A": [[4.278, 8.556, 0.0], [-8.556, 4.278, 0.0], [0.0, 0.0, 50.4]], "symbols": "La P La P La P La P La P La P La P La P La P La P La P La P La P La P La P La P La P La P La P La P La P La P La P La P La P La P La P La P La P La P La P La P La P La P La P La P La P La P La P La P Zr N Zr N Zr N Zr N Zr N Zr N Zr N Zr N Zr N Zr N Zr N Zr N Zr N Zr N Zr N Zr N Zr N Zr N Zr N Zr N Zr N Zr N Zr N Zr N Zr N Zr N Zr N Zr N Zr N Zr N Zr N Zr N Zr N Zr N Zr N Zr N Zr N Zr N Zr N Zr N Zr N Zr N Zr N Zr N Zr N Zr N Zr N Zr N Zr N Zr N Zr N Zr N Zr N Zr N", "substrate_atoms": 80, "positions_from_the_learned_potential_A": [[-2.14, 6.43, 7.44], [-4.28, 4.29, 7.39], [-4.28, 4.29, 10.38], [-2.14, 6.42, 10.35], [-2.14, 6.42, 13.36], [-4.28, 4.28, 13.36], [-4.28, 4.28, 16.39], [-2.14, 6.42, 16.39], [-2.14, 6.42, 19.41], [-4.28, 4.28, 19.41], [-4.28, 4.28, 22.44], [-2.14, 6.42, 22.44], [-2.14, 6.41, 25.38], [-4.28, 4.27, 25.44], [-4.27, 4.36, 28.31], [-2.1, 6.38, 28.43], [-2.14, 10.71, 7.44], [-4.28, 8.56, 7.39], [-4.28, 8.56, 10.38], [-2.14, 10.7, 10.35], [-2.14, 10.69, 13.36], [-4.28, 8.56, 13.36], [-4.28, 8.56, 16.39], [-2.14, 10.69, 16.39], [-2.14, 10.69, 19.41], [-4.28, 8.56, 19.41], [-4.28, 8.56, 22.44], [-2.14, 10.69, 22.44], [-2.15, 10.7, 25.41], [-4.29, 8.54, 25.42], [-4.26, 8.54, 28.24], [-2.24, 10.61, 28.52], [-6.41, 6.43, 7.44], [-0.0, 0.01, 7.39], [0.0, 0.01, 10.38], [-6.42, 6.42, 10.35], [-6.42, 6.42, 13.36], [0.0, 0.0, 13.36], [0.0, 0.0, 16.39], [-6.42, 6.42, 16.39], [-6.42, 6.42, 19.41], [0.0, 0.0, 19.41], [0.0, 0.0, 22.44], [-6.42, 6.42, 22.44], [-6.42, 6.39, 25.41], [4.27, 8.56, 25.45], [-4.27, 12.74, 28.38], [-6.34, 6.38, 28.58], [2.14, 6.43, 7.44], [-0.0, 4.29, 7.39], [0.0, 4.29, 10.38], [2.13, 6.42, 10.35], [2.14, 6.42, 13.36], [0.0, 4.28, 13.36], [0.0, 4.28, 16.39], [2.14, 6.42, 16.39], [2.14, 6.42, 19.41], [0.0, 4.28, 19.41], [0.0, 4.28, 22.44], [2.14, 6.42, 22.44], [2.15, 6.42, 25.41], [-0.0, 4.27, 25.43], [-0.06, 4.23, 28.25], [2.09, 6.48, 28.5], [-2.14, 2.15, 7.44], [-0.0, 8.56, 7.39], [0.0, 8.56, 10.38], [-2.14, 2.14, 10.35], [-2.14, 2.14, 13.36], [0.0, 8.56, 13.36], [0.0, 8.56, 16.39], [-2.14, 2.14, 16.39], [-2.14, 2.14, 19.41], [0.0, 8.56, 19.41], [0.0, 8.56, 22.44], [-2.14, 2.14, 22.44], [-2.13, 2.13, 25.4], [-0.01, 8.56, 25.43], [0.04, 8.54, 28.24], [-2.12, 2.17, 28.61], [0.04, 6.74, 42.8], [-0.67, 8.88, 43.01], [-2.1, 6.03, 40.6], [0.04, 6.74, 40.63], [0.04, 6.74, 38.31], [0.75, 4.6, 38.31], [-2.1, 6.03, 36.0], [0.04, 6.74, 36.0], [0.02, 6.74, 33.73], [-2.1, 6.03, 33.62], [-2.1, 6.06, 31.16], [0.02, 6.76, 31.42], [1.46, 9.59, 42.8], [-3.53, 3.18, 43.01], [-0.68, 8.88, 40.6], [1.46, 9.59, 40.63], [1.46, 9.59, 38.31], [2.17, 7.45, 38.31], [-0.68, 8.88, 36.0], [1.46, 9.59, 36.0], [1.48, 9.57, 33.73], [-0.68, 8.88, 33.69], [-0.71, 8.9, 31.57], [1.42, 9.54, 31.46], [-1.39, 3.89, 42.8], [-2.1, 6.03, 43.01], [-3.53, 3.17, 40.6], [-1.39, 3.89, 40.63], [-1.39, 3.89, 38.31], [-0.68, 1.75, 38.31], [-3.53, 3.18, 36.0], [-1.39, 3.89, 36.0], [-1.4, 3.9, 33.71], [-3.52, 3.17, 33.65], [-3.49, 3.12, 31.46], [-1.35, 3.94, 31.39], [-5.67, 9.59, 42.8], [2.18, 7.45, 43.01], [0.75, 4.6, 40.6], [-5.67, 9.59, 40.63], [-5.67, 9.59, 38.31], [-4.95, 7.45, 38.31], [0.75, 4.6, 36.0], [-5.67, 9.59, 36.0], [-5.64, 9.61, 33.72], [0.75, 4.6, 33.69], [0.78, 4.61, 31.57], [-5.64, 9.55, 31.43], [-4.24, 12.44, 42.8], [-0.67, 1.75, 43.01], [2.17, 7.45, 40.6], [-4.24, 12.44, 40.63], [-4.24, 12.44, 38.31], [-3.53, 10.3, 38.31], [2.17, 7.45, 36.0], [-4.24, 12.44, 36.0], [-4.25, 12.44, 33.66], [2.18, 7.44, 33.63], [2.16, 7.4, 31.3], [-4.25, 12.47, 31.21], [-7.09, 6.74, 42.8], [0.75, 4.6, 43.01], [-0.68, 1.75, 40.6], [-7.09, 6.74, 40.63], [-7.09, 6.74, 38.31], [-6.38, 4.6, 38.31], [-0.68, 1.75, 36.0], [-7.09, 6.74, 36.0], [-7.11, 6.72, 33.75], [-0.68, 1.75, 33.63], [-0.72, 1.79, 31.36], [-7.13, 6.76, 31.53], [-2.82, 8.17, 42.8], [-3.53, 10.3, 43.01], [-4.96, 7.45, 40.6], [-2.81, 8.16, 40.63], [-2.82, 8.17, 38.31], [-2.1, 6.03, 38.31], [-4.95, 7.45, 36.0], [-2.82, 8.17, 36.0], [-2.84, 8.15, 33.71], [-4.96, 7.44, 33.65], [-5.01, 7.41, 31.46], [-2.84, 8.17, 31.39], [-1.39, 11.02, 42.8], [-6.38, 4.6, 43.01], [-3.53, 10.3, 40.6], [-1.39, 11.02, 40.63], [-1.39, 11.02, 38.31], [-0.68, 8.88, 38.31], [-3.53, 10.3, 36.0], [-1.39, 11.02, 36.0], [-1.4, 11.04, 33.74], [-3.52, 10.31, 33.63], [-3.47, 10.33, 31.35], [-1.36, 11.03, 31.5], [-4.24, 5.31, 42.8], [-4.95, 7.45, 43.01], [-6.38, 4.6, 40.6], [-4.24, 5.31, 40.63], [-4.24, 5.31, 38.31], [-3.53, 3.18, 38.31], [-6.38, 4.6, 36.0], [-4.24, 5.31, 36.0], [-4.23, 5.31, 33.69], [-6.38, 4.61, 33.63], [-6.38, 4.64, 31.39], [-4.22, 5.27, 31.32]], "relaxed_positions_A": [[-2.14, 6.43, 7.44], [-4.28, 4.29, 7.39], [-4.28, 4.29, 10.38], [-2.14, 6.42, 10.35], [-2.14, 6.42, 13.36], [-4.28, 4.28, 13.36], [-4.28, 4.28, 16.39], [-2.14, 6.42, 16.39], [-2.14, 6.42, 19.41], [-4.28, 4.28, 19.41], [-4.28, 4.28, 22.44], [-2.14, 6.42, 22.44], [-2.14, 6.41, 25.4], [-4.27, 4.26, 25.47], [-4.28, 4.38, 28.34], [-2.1, 6.4, 28.47], [-2.14, 10.71, 7.44], [-4.28, 8.56, 7.39], [-4.28, 8.56, 10.38], [-2.14, 10.7, 10.35], [-2.14, 10.69, 13.36], [-4.28, 8.56, 13.36], [-4.28, 8.56, 16.39], [-2.14, 10.69, 16.39], [-2.14, 10.69, 19.41], [-4.28, 8.56, 19.41], [-4.28, 8.56, 22.44], [-2.14, 10.69, 22.44], [-2.16, 10.71, 25.43], [-4.29, 8.55, 25.47], [-4.26, 8.56, 28.31], [-2.2, 10.63, 28.61], [-6.41, 6.43, 7.44], [-0.0, 0.01, 7.39], [0.0, 0.01, 10.38], [-6.42, 6.42, 10.35], [-6.42, 6.42, 13.36], [0.0, 0.0, 13.36], [0.0, 0.0, 16.39], [-6.42, 6.42, 16.39], [-6.42, 6.42, 19.41], [0.0, 0.0, 19.41], [0.0, 0.0, 22.44], [-6.42, 6.42, 22.44], [-6.42, 6.39, 25.43], [4.27, 8.56, 25.48], [-4.26, 12.75, 28.42], [-6.35, 6.4, 28.66], [2.14, 6.43, 7.44], [-0.0, 4.29, 7.39], [0.0, 4.29, 10.38], [2.13, 6.42, 10.35], [2.14, 6.42, 13.36], [0.0, 4.28, 13.36], [0.0, 4.28, 16.39], [2.14, 6.42, 16.39], [2.14, 6.42, 19.41], [0.0, 4.28, 19.41], [0.0, 4.28, 22.44], [2.14, 6.42, 22.44], [2.15, 6.43, 25.43], [0.01, 4.27, 25.47], [-0.07, 4.24, 28.29], [2.08, 6.45, 28.58], [-2.14, 2.15, 7.44], [-0.0, 8.56, 7.39], [0.0, 8.56, 10.38], [-2.14, 2.14, 10.35], [-2.14, 2.14, 13.36], [0.0, 8.56, 13.36], [0.0, 8.56, 16.39], [-2.14, 2.14, 16.39], [-2.14, 2.14, 19.41], [0.0, 8.56, 19.41], [0.0, 8.56, 22.44], [-2.14, 2.14, 22.44], [-2.13, 2.13, 25.42], [0.0, 8.57, 25.47], [0.05, 8.55, 28.28], [-2.13, 2.18, 28.68], [0.03, 6.74, 42.81], [-0.68, 8.88, 43.02], [-2.11, 6.02, 40.61], [0.04, 6.74, 40.64], [0.03, 6.74, 38.32], [0.75, 4.6, 38.32], [-2.1, 6.02, 36.01], [0.03, 6.74, 36.01], [0.02, 6.74, 33.74], [-2.1, 6.03, 33.65], [-2.11, 6.05, 31.17], [0.01, 6.76, 31.46], [1.46, 9.59, 42.81], [-3.53, 3.17, 43.02], [-0.68, 8.88, 40.61], [1.46, 9.59, 40.64], [1.46, 9.59, 38.32], [2.17, 7.45, 38.32], [-0.68, 8.88, 36.01], [1.46, 9.59, 36.01], [1.48, 9.57, 33.73], [-0.68, 8.89, 33.68], [-0.72, 8.9, 31.54], [1.42, 9.53, 31.5], [-1.39, 3.89, 42.81], [-2.1, 6.02, 43.02], [-3.53, 3.17, 40.61], [-1.39, 3.88, 40.64], [-1.39, 3.89, 38.32], [-0.68, 1.75, 38.32], [-3.53, 3.17, 36.01], [-1.39, 3.89, 36.01], [-1.4, 3.91, 33.73], [-3.53, 3.16, 33.65], [-3.48, 3.12, 31.41], [-1.35, 3.94, 31.42], [-5.67, 9.59, 42.81], [2.18, 7.45, 43.02], [0.75, 4.6, 40.61], [-5.67, 9.59, 40.64], [-5.67, 9.59, 38.32], [-4.96, 7.45, 38.32], [0.75, 4.6, 36.01], [-5.67, 9.59, 36.01], [-5.64, 9.61, 33.74], [0.76, 4.6, 33.68], [0.79, 4.63, 31.53], [-5.63, 9.55, 31.49], [-4.24, 12.44, 42.81], [-0.68, 1.75, 43.02], [2.17, 7.45, 40.61], [-4.24, 12.44, 40.64], [-4.24, 12.44, 38.32], [-3.53, 10.3, 38.32], [2.17, 7.45, 36.01], [-4.24, 12.44, 36.01], [-4.25, 12.45, 33.69], [2.17, 7.44, 33.65], [2.18, 7.41, 31.3], [-4.26, 12.46, 31.25], [-7.1, 6.74, 42.81], [0.75, 4.6, 43.02], [-0.68, 1.75, 40.61], [-7.09, 6.74, 40.64], [-7.1, 6.74, 38.32], [-6.38, 4.6, 38.32], [-0.68, 1.75, 36.01], [-7.1, 6.74, 36.01], [-7.11, 6.72, 33.75], [-0.68, 1.76, 33.65], [-0.71, 1.77, 31.36], [-7.14, 6.76, 31.57], [-2.82, 8.16, 42.81], [-3.53, 10.3, 43.02], [-4.96, 7.45, 40.61], [-2.82, 8.16, 40.64], [-2.82, 8.16, 38.32], [-2.1, 6.02, 38.32], [-4.96, 7.45, 36.01], [-2.82, 8.16, 36.01], [-2.84, 8.14, 33.74], [-4.97, 7.45, 33.65], [-5.01, 7.39, 31.44], [-2.85, 8.16, 31.43], [-1.39, 11.02, 42.81], [-6.38, 4.6, 43.02], [-3.53, 10.3, 40.61], [-1.39, 11.01, 40.64], [-1.39, 11.02, 38.32], [-0.68, 8.88, 38.32], [-3.53, 10.3, 36.01], [-1.39, 11.02, 36.01], [-1.4, 11.04, 33.75], [-3.52, 10.3, 33.65], [-3.48, 10.35, 31.37], [-1.36, 11.03, 31.56], [-4.24, 5.31, 42.81], [-4.95, 7.45, 43.02], [-6.38, 4.6, 40.61], [-4.24, 5.31, 40.64], [-4.24, 5.31, 38.32], [-3.53, 3.17, 38.32], [-6.38, 4.6, 36.01], [-4.24, 5.31, 36.01], [-4.22, 5.3, 33.71], [-6.38, 4.61, 33.65], [-6.39, 4.62, 31.38], [-4.22, 5.27, 31.35]], "largest_force_eV_per_A": 0.045}, "notes_on_the_results": {"warnings": ["r²SCAN all but closes LaP's gap, so its edges are less sure.", "The Fermi level has reached r²SCAN's own conduction band, whose carriers hold it back, so the barriers are less sure. The edges are read just behind the relaxed atoms.", "A negative barrier's size isn't reliable, since the edges were corrected after the charge had settled, and the k-mesh misses the band's extremum. It means that there is little or no barrier, and that the other is about the gap."]}, "run_times": ["structure search with the learned potential PET-MAD and D3 (188 atoms): 183 s on 16 vCPUs (AMD EPYC).", "r²SCAN+rVV10 potentials and edges of a bulk crystal in our DFT code (2 atoms): 5 s on 16 vCPUs (AMD EPYC).", "HSE06 band edges of a bulk crystal in our DFT code (2 atoms): 6 s on 16 vCPUs (AMD EPYC).", "r²SCAN+rVV10 relaxation of a slab in our DFT code, 3 runs (80 to 188 atoms): 55 to 653 s each on 16 vCPUs (AMD EPYC).", "r²SCAN+rVV10 single point of a slab in our DFT code (188 atoms): 350 s on 60 vCPUs (Intel Xeon).", "r²SCAN+rVV10 single point of a slab in our DFT code, 2 runs (80 to 108 atoms): 69 to 111 s each on 16 vCPUs (AMD EPYC)."]}